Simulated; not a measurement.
{"formula": "PtIr5S8", "space_group": "F-43m", "property": "Bader charges", "method": {"name": "r²SCAN, with Bader's analysis of the density", "program": "our DFT code", "known_error": "In our tests on over 100 crystals, our DFT code's and VASP's mean charges of an element differed by 0.01 e in the median, and by about 0.3 e at most, in perchlorates, where our DFT code's match a calculation with all the electrons."}, "notes": ["Sites are numbered by element in the order of the structure's list, and are given only where an element's atoms differ by 0.05 e or more.", "A Bader charge is not an oxidation state: in a salt it's usually smaller, and in an alloy it also counts how the atoms share the space.", "Our own script averages the atoms' charges, and gives any maximum of the density on a bond between two like atoms of a non-metal or metalloid to those atoms.", "Electrons between the atoms, as in an electride, count as an atom's unless the density has a maximum there.", "The values leave out spin–orbit coupling."], "values": {"mean_charges_e": {"Pt": 0.14, "Ir": 0.53, "S": -0.35}, "charges_of_unlike_sites_e": {"Ir1": 0.35, "Ir2": 0.57, "S1": -0.37, "S2": -0.32}, "mean_basin_volumes_Å3": {"Pt": 22.2, "Ir": 16.5, "S": 16.9}}, "structure": {"cell": {"a": 9.858}, "sites": [["Pt", "4a", 0, 0, 0], ["Ir", "4c", 0.25, 0.25, 0.25], ["Ir", "16e", 0.626, 0.626, 0.626], ["S", "16e", 0.3838, 0.3838, 0.3838], ["S", "16e", 0.8643, 0.8643, 0.8643]], "relaxed_in": "r²SCAN", "starting_structure": "a guess, made by putting other elements into a known structure and scaling its cell"}, "ground_state": {"method": "r²SCAN", "program": "our DFT code", "energy_above_hull_meV_per_atom": 121, "magnetic_order": "none"}, "run_times": {"this_property": ["Our DFT code, r²SCAN single point with Bader charges (14 atoms, 7×7×7 k-mesh): 43 s on 4 vCPUs (AMD EPYC)."]}}